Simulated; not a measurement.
{"property": "nucleation of a metal on a surface: a small cluster, flat against heaped", "metal": "Cu", "atoms": 5, "substrate": "bare cubic TaN(100), distorted", "series": ["Cu clusters on bare cubic TaN(100), distorted, by the number of atoms", "Clusters of 5 atoms on bare cubic TaN(100), distorted, by the metal", "Clusters of 5 Cu atoms, by the substrate"], "slab": "The slab was cut from the bulk crystal, with 3 atomic layers. The lowest is held at the bulk's places. Its cell has 96 atoms. Real cubic TaN has vacancies. This perfect, thin slab distorts, which in r²SCAN+rVV10 lifts one top N in four and lowers the energy by about 0.17 eV for each top Ta. That pattern is this cell's, not a measured one, and another functional or an adsorbate can change it. ", "method": "Plane-wave PAW DFT, with a dipole correction, a 3×3 k-mesh and 0.15 eV of Gaussian smearing, from which the energies are extrapolated to none. PBEsol (cutoff 510 eV) chose the structures. r²SCAN+rVV10 (510 eV) and RPBE (510 eV) relaxed those again wherever they give a value, with no wider search. All are on r²SCAN+rVV10's lattice. In the DFT code each final energy had a search for lower electronic states with collinear spins, which doesn't try every magnetic order. There is no spin–orbit, zero-point or thermal term, and no vibrations were calculated. The free atom is in each method's lowest state, which needn't be the real atom's.", "search": "The learned potentials PET-MAD-S v1.6.0 and PET-OMat-S v1.0.0 (with D3) and a third one relaxed 470 random, grown and altered starts, and any that split or came within 4.3 Å of its periodic image was dropped. PBEsol at 450 eV on a 2×2 k-mesh shifted off Γ began to relax 26 of their low structures, and went on with 8, of which 3 had the full settings. A potential also chose some of the relaxations' steps, but every structure here ends on DFT's own forces (at most 0.06 eV/Å, or 0.08 in the other relaxed methods). In r²SCAN+rVV10 and RPBE the lone adatom is a lower one, at another site or spin than the one that is printed, from a separate search for its diffusion in the same cell. The clusters had no such search, so that is left out of the agreement on the binding's sign.", "definitions": "A cluster is heaped if an atom sits on top of others, or stands over 1.2 Å above one and clearly further from the slab, so an upright one counts. Any other is called flat, and can be tilted, puckered or even three-dimensional. Either may be a saddle. One under which a bond of the slab has parted counts apart, as reacted. Reactions, alloying and defects weren't searched for. But for their difference, the energies are of the lower of flat and heaped, and a positive binding is a gain.", "known_errors": "This method missed our own marks against measurements. In r²SCAN+rVV10, dimers' binding on metals had a median error of 47% (0.09 eV; always guessing the measured median gives 34%), too strong in 6 of 14, with the right sign in 10 of 11 changes over 0.1 eV. Lone atoms' binding, nearly all on metals, had a median error of 26% (0.53 eV; always guessing the measured median gives 15%), too strong in 21 of 26, with the right sign in 48 of 62 changes over 0.1 eV. Whether the flat cluster of six is the lower gave the observed wetting in 50 of 59 pairs, and wrongly said 'wets' in 9 and 'does not wet' in 0, while guessing that metals alone are wetted gets 50. No nitride, silica or passivated face was among these. A search of twice the effort from another seed, on 25 random pairs of this sort, ended over 0.1 eV lower for 8 of 129 structures and as much higher for 1 (by at most 1.2 eV, or 11% of that one's binding against free atoms). It found 6 forms that the first hadn't, and missed 3. With a denser mesh (and a metal one layer thicker) or a wider sheet, the binding per atom of 12 clusters of four against free atoms moved by at most 0.09 eV (2%). Heaped less flat moved by at most 0.11 eV (10% of its mean size), but for one case whose new search missed the lowest heap, by 2.0 eV.", "doubts": ["Some of these results are doubtful; see the notes after them."], "note": "Its flat form's atoms differ in height by 0.9 Å, so that form isn't a level layer.", "energies_eV": {"heaped less flat, for the whole cluster (positive if flat is lower)": {"PBEsol": -0.01, "r²SCAN+rVV10": 0.01, "RPBE": 0.26}, "binding per atom, against lone adatoms": {"PBEsol": 0.76, "r²SCAN+rVV10": 0.7, "RPBE": 0.49}, "binding of the last atom, against a lone adatom": {"PBEsol": 0.86, "r²SCAN+rVV10": 0.82, "RPBE": 0.58}, "energy per atom over the bulk metal": {"PBEsol": 0.93, "r²SCAN+rVV10": 0.98, "RPBE": 0.79}, "binding per atom, against free atoms": {"PBEsol": 3.15, "r²SCAN+rVV10": 3.16, "RPBE": 2.25}, "binding against two clusters, of 3 and 2 atoms": {"PBEsol": 0.94, "r²SCAN+rVV10": 0.97, "RPBE": 1.08}}, "agreement_on_the_sign": {"heaped less flat, for the whole cluster (positive if flat is lower)": "too close to tell, as a value is within 0.05 eV of zero"}, "structures_in_PBEsol": {"surface_cell_ang": [[12.41, 0.0], [0.0, 12.41]], "flat": {"shape": "three-dimensional", "raised_atoms": 0, "distances_between_neighbours_ang": [2.34, 2.37, 2.37, 2.37, 2.39, 2.44, 2.51], "each_atom's_nearest_in_the_slab_ang": ["N 2.02", "Ta 2.64", "Ta 2.73", "N 1.94", "N 1.96"], "heights_over_the_clean_slab's_highest_atom_but_H_ang": [1.62, 2.31, 2.43, 1.53, 1.54], "largest_move_of_a_slab_atom_but_H_ang": 0.34, "bader_charge_e": -0.54, "atoms'_Hirshfeld_moments_muB": [0.0, 0.0, 0.0, 0.0, 0.0], "moment_of_the_cell_muB": 0.0, "work_function_eV": 3.94, "binding_within_the_cluster_lifted_off_and_frozen_eV": 9.36, "binding_of_that_frozen_cluster_to_the_slab_eV": 6.37, "distance_to_its_periodic_image_ang": 8.7, "atoms_from_its_middle_ang": ["Cu 2.19 0.54 -0.27", "Cu 0.29 1.79 0.42", "Cu 0.39 -0.72 0.54", "Cu -1.38 -2.02 -0.36", "Cu -1.50 0.41 -0.34"], "nearest_slab_atoms_ang": ["N -1.40 -2.63 -2.20", "N -1.33 0.61 -2.28", "N 1.68 0.61 -2.22", "Ta 0.23 2.29 -2.17", "Ta 0.35 -1.08 -2.17", "Ta 3.26 -0.98 -2.22", "Ta -3.05 -0.89 -2.21", "Ta 3.26 2.14 -2.24", "Ta -3.02 2.06 -2.23", "Ta 0.29 -4.04 -2.25", "N 4.85 0.58 -2.14", "Ta -3.01 -4.18 -2.28"]}, "heaped": {"shape": "three-dimensional", "raised_atoms": 1, "distances_between_neighbours_ang": [2.33, 2.34, 2.34, 2.35, 2.51, 2.53, 2.54, 2.56], "each_atom's_nearest_in_the_slab_ang": ["N 1.93", "N 1.99", "N 1.96", "N 1.95", "Ta 3.57"], "heights_over_the_clean_slab's_highest_atom_but_H_ang": [1.52, 1.76, 1.56, 1.67, 3.13], "largest_move_of_a_slab_atom_but_H_ang": 0.22, "bader_charge_e": -0.13, "atoms'_Hirshfeld_moments_muB": [0.0, 0.0, 0.0, 0.0, 0.0], "moment_of_the_cell_muB": 0.0, "work_function_eV": 3.96, "binding_within_the_cluster_lifted_off_and_frozen_eV": 9.05, "binding_of_that_frozen_cluster_to_the_slab_eV": 6.7, "distance_to_its_periodic_image_ang": 9.9, "atoms_from_its_middle_ang": ["Cu -1.26 1.26 -0.41", "Cu 1.30 -1.25 -0.17", "Cu -1.21 -1.30 -0.37", "Cu 1.27 1.25 -0.25", "Cu -0.10 0.04 1.20"], "nearest_slab_atoms_ang": ["N -1.42 1.55 -2.31", "N 1.69 1.56 -2.13", "N -1.49 -1.65 -2.27", "N 1.81 -1.68 -2.04", "Ta 0.21 -0.14 -2.35", "Ta -3.09 0.02 -2.23", "Ta 0.21 -3.09 -2.23", "Ta 0.21 3.17 -2.25", "Ta 3.15 -0.04 -2.26", "Ta -3.09 2.99 -2.30", "Ta -3.07 -3.25 -2.32", "Ta 3.20 3.10 -2.34"]}}, "lone_adatom": {"binding_against_the_free_atom_eV": {"PBEsol": 2.39, "r²SCAN+rVV10": 2.46, "RPBE": 1.77}, "in_PBEsol": {"each_atom's_nearest_in_the_slab_ang": ["N 2.64, Ta 2.65, Ta 2.66, N 2.70"], "heights_over_the_clean_slab's_highest_atom_but_H_ang": [1.79], "largest_move_of_a_slab_atom_but_H_ang": 0.13, "bader_charge_e": -0.27, "atoms'_Hirshfeld_moments_muB": [0.0], "moment_of_the_cell_muB": 0.0, "work_function_eV": 3.57}}, "free_atom's_unpaired_electrons": {"PBEsol": 1.0, "r²SCAN+rVV10": 1.0, "RPBE": 1.0}, "bulk_metal_cohesive_energy_eV": {"PBEsol": 4.08, "r²SCAN+rVV10": 4.14, "RPBE": 3.04}, "clean_slab_in_PBEsol": {"work_function_eV": 3.39}, "other_runs": "Those of the lone adatom, the clean slab and the other references are in this pair's record of two atoms, and each smaller cluster's in its own.", "notes_on_the_results": {"doubts": ["The clean slab is magnetic in r²SCAN+rVV10, which may be an artefact, and the energies there include whatever of that magnetism the metal quenches."]}, "run_times": ["relaxations with a learned potential, and not DFT, 5 runs (101 atoms): 1 to 29 s each on one shared H100.", "search for a cluster's structures on the learned potential PET-MAD-S v1.6.0 (101 atoms): 496 s on 8 vCPUs (AMD EPYC).", "search for a cluster's structures on the learned potential PET-OMat-S v1.0.0 (101 atoms): 299 s on 8 vCPUs (AMD EPYC).", "PBEsol points of a first look at a cluster, in the DFT code, 11 runs (101 atoms): 114 to 601 s each on 8 vCPUs (AMD EPYC, Intel Xeon).", "PBEsol points of a first look at a cluster (first steps chosen on PET-OMat-S v1.0.0, corrected to them), in the DFT code, 7 runs (101 atoms): 117 to 215 s each on 8 vCPUs (AMD EPYC).", "PBEsol points of a first look at a cluster (first steps chosen on PET-MAD-S v1.6.0, corrected to them), in the DFT code, 8 runs (101 atoms): 117 to 182 s each on 8 vCPUs (AMD EPYC).", "PBEsol points that relax a cluster (first steps chosen on PET-OMat-S v1.0.0, corrected to them), in the DFT code, 2 runs (101 atoms): 105 to 157 s each on 8 vCPUs (AMD EPYC).", "PBEsol points that relax a cluster, in the DFT code, 3 runs (101 atoms): 217 to 328 s each on 8 vCPUs (AMD EPYC).", "PBEsol points that relax a cluster (first steps chosen on PET-MAD-S v1.6.0, corrected to them), in the DFT code, 3 runs (101 atoms): 316 to 700 s each on 8 vCPUs (AMD EPYC).", "PBEsol points that relax a cluster, with the search for lower states, in the DFT code (101 atoms): 1,571 s on 32 vCPUs (AMD EPYC).", "PBEsol points that relax a cluster, with the search for lower states (first steps chosen on PET-OMat-S v1.0.0, corrected to them), in the DFT code, 2 runs (101 atoms): 644 to 740 s each on 32 vCPUs (AMD EPYC).", "r²SCAN+rVV10 points that relax a cluster, with the search for lower states, in the DFT code, 2 runs (101 atoms): 3,931 to 4,961 s each on 32 vCPUs (AMD EPYC, Intel Xeon).", "RPBE points that relax a cluster, with the search for lower states, in the DFT code (101 atoms): 1,552 s on 32 vCPUs (Intel Xeon).", "PBEsol single points of a cluster lifted off its slab, with the search for lower states, in the DFT code, 2 runs (5 atoms): 49 to 64 s each on 8 vCPUs (AMD EPYC).", "r²SCAN+rVV10 points that relax a cluster, with the search for lower states (first steps chosen on PET-OMat-S v1.0.0, corrected to them), in the DFT code (101 atoms): 5,634 s on 32 vCPUs (AMD EPYC).", "RPBE points that relax a cluster, with the search for lower states (first steps chosen on PET-OMat-S v1.0.0, corrected to them), in the DFT code (101 atoms): 1,690 s on 32 vCPUs (AMD EPYC)."]}